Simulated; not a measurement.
{"series": "The cleavage of corundum-type crystals on (0 0 0 1)", "what_changes": "the crystal", "about": "These values are gathered from the members' own records, and the series may have further members that aren't given here. A pair of members is compared in the methods that have both. The methods disagree on it if two put it in opposite orders, each by more than any stated margin, and it's otherwise too close to tell if one is within that margin. Signs are counted likewise. A percentage is null where the mean size is within the margin. Agreement between methods doesn't show that they're right.", "quantities": [{"quantity": "the lowest relaxed work of separation, in J/m²", "methods_and_checks": ["The work of separation is the energy to part the crystal at a cut, per unit area, and so is the sum of the two new faces' energies. The rigid one moves the two sides apart with no atom relaxed, and the traction is its slope with the opening. r²SCAN relaxed a member in VASP 6.6.1 (a patched build), and any other functional is a single point on its structures, strained to its own lattice but for HSE06 and r²SCAN+rVV10. On the cases calculated so far, the main method missed its check against published measurements, most of them taken from abstracts or at second hand: Griffith's toughness was off by 31% (0.18 MPa√m) at the median of 37 measured planes of brittle crystals, and too low in 25, and the order was right in 92% of the pairs whose measurements differ by over 30%. The plane of lowest toughness was one that is seen to cleave most readily in 36 of 47 crystals."], "members": [{"member": "Al2O3", "r2SCAN": 3.81, "PBEsol": 3.58, "r2SCAN+rVV10": 4.27, "HSE06": 3.46}, {"member": "Ga2O3", "r2SCAN": 2.45, "PBEsol": 2.21, "r2SCAN+rVV10": 2.92, "HSE06": 2.14}], "agreement": {"margin": 0.03, "all methods": {"on_each_member's_sign": {"agree": 2, "disagree": 0}, "on_each_pair's_order": {"agree": 1, "disagree": 0}}, "PBEsol against r2SCAN": {"on_each_member's_sign": {"agree": 2, "disagree": 0}, "on_each_pair's_order": {"agree": 1, "disagree": 0}, "mean_difference": -0.235, "mean_absolute_difference_as_percent_of_the_mean_size": 7.5, "mean_absolute_difference_in_changes_between_members_as_percent_of_their_mean_size": 0.7}, "r2SCAN+rVV10 against r2SCAN": {"on_each_member's_sign": {"agree": 2, "disagree": 0}, "on_each_pair's_order": {"agree": 1, "disagree": 0}, "mean_difference": 0.465, "mean_absolute_difference_as_percent_of_the_mean_size": 14.9, "mean_absolute_difference_in_changes_between_members_as_percent_of_their_mean_size": 0.7}, "HSE06 against r2SCAN": {"on_each_member's_sign": {"agree": 2, "disagree": 0}, "on_each_pair's_order": {"agree": 1, "disagree": 0}, "mean_difference": -0.33, "mean_absolute_difference_as_percent_of_the_mean_size": 10.5, "mean_absolute_difference_in_changes_between_members_as_percent_of_their_mean_size": 2.9}}}, {"quantity": "the rigid work of separation, in J/m²", "methods_and_checks": ["The work of separation is the energy to part the crystal at a cut, per unit area, and so is the sum of the two new faces' energies. The rigid one moves the two sides apart with no atom relaxed, and the traction is its slope with the opening. r²SCAN relaxed a member in VASP 6.6.1 (a patched build), and any other functional is a single point on its structures, strained to its own lattice but for HSE06 and r²SCAN+rVV10. On the cases calculated so far, the main method missed its check against published measurements, most of them taken from abstracts or at second hand: Griffith's toughness was off by 31% (0.18 MPa√m) at the median of 37 measured planes of brittle crystals, and too low in 25, and the order was right in 92% of the pairs whose measurements differ by over 30%. The plane of lowest toughness was one that is seen to cleave most readily in 36 of 47 crystals."], "members": [{"member": "Al2O3", "r2SCAN": 8.01, "PBEsol": 7.54, "r2SCAN+rVV10": 8.44}, {"member": "Ga2O3", "r2SCAN": 5.33, "PBEsol": 4.97, "r2SCAN+rVV10": 5.82}], "agreement": {"margin": 0.03, "all methods": {"on_each_member's_sign": {"agree": 2, "disagree": 0}, "on_each_pair's_order": {"agree": 1, "disagree": 0}}, "PBEsol against r2SCAN": {"on_each_member's_sign": {"agree": 2, "disagree": 0}, "on_each_pair's_order": {"agree": 1, "disagree": 0}, "mean_difference": -0.415, "mean_absolute_difference_as_percent_of_the_mean_size": 6.2, "mean_absolute_difference_in_changes_between_members_as_percent_of_their_mean_size": 4.1}, "r2SCAN+rVV10 against r2SCAN": {"on_each_member's_sign": {"agree": 2, "disagree": 0}, "on_each_pair's_order": {"agree": 1, "disagree": 0}, "mean_difference": 0.46, "mean_absolute_difference_as_percent_of_the_mean_size": 6.9, "mean_absolute_difference_in_changes_between_members_as_percent_of_their_mean_size": 2.2}}}, {"quantity": "the peak of the rigid traction, in GPa", "methods_and_checks": ["The work of separation is the energy to part the crystal at a cut, per unit area, and so is the sum of the two new faces' energies. The rigid one moves the two sides apart with no atom relaxed, and the traction is its slope with the opening. r²SCAN relaxed a member in VASP 6.6.1 (a patched build), and any other functional is a single point on its structures, strained to its own lattice but for HSE06 and r²SCAN+rVV10. On the cases calculated so far, the main method missed its check against published measurements, most of them taken from abstracts or at second hand: Griffith's toughness was off by 31% (0.18 MPa√m) at the median of 37 measured planes of brittle crystals, and too low in 25, and the order was right in 92% of the pairs whose measurements differ by over 30%. The plane of lowest toughness was one that is seen to cleave most readily in 36 of 47 crystals."], "members": [{"member": "Al2O3", "r2SCAN": 55.1, "PBEsol": 51.2, "r2SCAN+rVV10": 56.2}, {"member": "Ga2O3", "r2SCAN": 38.4, "PBEsol": 36.0, "r2SCAN+rVV10": 39.9}], "agreement": {"margin": 0.3, "all methods": {"on_each_member's_sign": {"agree": 2, "disagree": 0}, "on_each_pair's_order": {"agree": 1, "disagree": 0}}, "PBEsol against r2SCAN": {"on_each_member's_sign": {"agree": 2, "disagree": 0}, "on_each_pair's_order": {"agree": 1, "disagree": 0}, "mean_difference": -3.15, "mean_absolute_difference_as_percent_of_the_mean_size": 6.7, "mean_absolute_difference_in_changes_between_members_as_percent_of_their_mean_size": 9.0}, "r2SCAN+rVV10 against r2SCAN": {"on_each_member's_sign": {"agree": 2, "disagree": 0}, "on_each_pair's_order": {"agree": 1, "disagree": 0}, "mean_difference": 1.3, "mean_absolute_difference_as_percent_of_the_mean_size": 2.8, "mean_absolute_difference_in_changes_between_members_as_percent_of_their_mean_size": 2.4}}}, {"quantity": "Griffith's toughness at its least, in MPa√m", "methods_and_checks": ["The work of separation is the energy to part the crystal at a cut, per unit area, and so is the sum of the two new faces' energies. The rigid one moves the two sides apart with no atom relaxed, and the traction is its slope with the opening. r²SCAN relaxed a member in VASP 6.6.1 (a patched build), and any other functional is a single point on its structures, strained to its own lattice but for HSE06 and r²SCAN+rVV10. On the cases calculated so far, the main method missed its check against published measurements, most of them taken from abstracts or at second hand: Griffith's toughness was off by 31% (0.18 MPa√m) at the median of 37 measured planes of brittle crystals, and too low in 25, and the order was right in 92% of the pairs whose measurements differ by over 30%. The plane of lowest toughness was one that is seen to cleave most readily in 36 of 47 crystals."], "members": [{"member": "Al2O3", "r2SCAN": 1.3}, {"member": "Ga2O3", "r2SCAN": 0.85}]}]}